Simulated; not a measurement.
{"material": "P6₃/mmc Ru(10-10) on I-4 BPO₄(100)", "family": "metals on semiconductors and insulators", "design": {"substrate": "BPO4", "film": "Ru", "fit": 1}, "method": "One abrupt interface between two stoichiometric slabs in vacuum, at 0 K, with the film strained to the substrate. Indices are on the axes of each space group's standard setting. Each crystal was relaxed beforehand in r²SCAN+rVV10 in VASP. The learned potential PET-MAD ranked its faces and endings, and with D3 chose the arrangement, and but for magnetic metals and some other magnets set the film's thinning and inner displacements and each slab's far face, which DFT holds as they are. r²SCAN+rVV10 in our DFT code (PAW, 480 eV, dipole correction) relaxed up to 6 Å on each side of the interface, and the same atoms of each slab alone, for up to three pairs of endings. The values are those of the pair with the highest work of separation less the cost of its two cuts, which is the potential's less what the bare slabs gain in DFT. Band edges are those of the unstrained bulk crystals in HSE06, plus any spin–orbit shift from r²SCAN in VASP, lined up by the atoms' potentials in each slab's middle, and followed to the interface along any field there.", "check_against_measurements": {"summary": "The barriers were compared with published measurements on 249 pairs, whatever face was measured and with a pair's two barriers related by its measured gap, and were 0.45 eV off for electrons and 0.53 for holes (root mean square), with the largest misses on wide gaps. Their differences between two substrates under one metal beat predicting none, though for electrons only narrowly without the gaps of over 5 eV, but those between two metals on one substrate didn't: they were 0.44 eV off against 0.38, though 70% of those measured at 0.2 eV or more had the right sign. The works were compared with those of 62 pairs, mostly from liquid drops on ceramics or glass and then raised by 28% (the median by which the solid metals' calculated surface energies exceed their liquids' measured surface tensions), and were 0.76 J/m² too high on average, most of all on nitrides, SiC and diamond, and their differences were worse than predicting none (1.04 against 0.54 J/m²). The dipole is unchecked. Where two metals' barriers were calculated to differ by 0.65 eV or more, the measured difference was typically a third of that, so a ranking of metals is the calculation's, and may not hold in real contacts. The 25 electron barriers that were calculated at 0.6 eV or less, with 1.5 eV or more for holes, were 0.5 eV too low on average. About a fifth of the library was added after this comparison: most of its magnets, ordered alloys and semimetals, every crystal of over 24 atoms, and those with Pr, Nd or a noble gas. Eleven electron barriers with those metals, seven of them Cr's, were then 0.77 eV off, or 0.43 without Cr on BN, which was 2.2 eV too low. Three more were stopped unfinished.", "properties": {"electron barrier": {"bar": "missed, with an error in a change of substrate of 0.63 eV, against a bar of 0.40 and 1.31 for predicting no change", "least_change_taken_as_resolved": "0.65 eV"}, "hole barrier": {"bar": "missed, with an error in a change of substrate of 0.80 eV, against a bar of 0.40 and 1.71 for predicting no change", "least_change_taken_as_resolved": "0.8 eV"}}, "failed": {"a barrier's change between two metals on one substrate": "an error of 0.44 eV, against a bar of 0.40 and 0.38 for predicting no change", "work of separation": "an error in a change of 1.04 J/m², against a bar of 0.45 and 0.54 for predicting no change"}}, "known_limit": "Against measurements of liquid metals on crystals with a gap, this method's works of separation did worse than predicting no change. They are those of ideal, clean faces, and can be many times the measured ones, above all on diamond, SiC and nitrides. Our DFT code often warns that a k-mesh, which is shifted off Γ, lacks the crystal's symmetry. For 107 bulk crystals with that warning, the HSE06 gaps were within 0.1 eV of VASP's. Its effect on the slabs is untested.", "warnings": ["Nothing tests how far the two crystals would react in time, or whether this interface could be grown. Other faces, endings or oxygen contents can give very different values."], "caution": "Some of these results are doubtful; see the notes after them.", "substrate": {"formula": "BPO4", "space_group": "I-4", "lattice_lengths_A": [4.308, 4.308, 6.648], "face": "(100)", "cells_in_the_ending": 1, "outer_planes_before_relaxing": "O, O at 0.5 Å, BP at 1.1 Å, O at 1.7 Å (the cut goes through a plane of O₂, and leaves it partly filled, with O)", "on_the_relaxed_bare_face": "each element's outermost atom lies at a depth of 0.0 Å for O, 1.0 Å for P and 1.5 Å for B", "hse06_gap_eV": 9.64, "r2scan_rvv10_gap_without_spin_orbit_coupling_eV": 8.28, "spin_orbit_coupling_included": false, "bare_ionisation_energy_eV": 11.68, "bare_electron_affinity_eV": 2.04}, "film": {"formula": "Ru", "space_group": "P6_3/mmc", "lattice_lengths_A": [2.699, 2.699, 4.267], "face": "(10-10)", "cells_in_the_ending": 1, "outer_planes_before_relaxing": "Ru, Ru at 0.8 Å, Ru at 2.3 Å", "note": "The lattice lengths are the unstrained crystal's, and the bare levels the strained film's.", "bare_work_function_eV": 4.89}, "fit": "5 cells of Ru(10-10) on 2 of BPO₄(100), with [0001] along [010], in 57.3 Å² and 158 atoms; the film is strained by +1.0% and −1.5% in the plane and +0.4% along its normal", "values": {"electron_barrier_eV": 1.98, "hole_barrier_eV": 7.66, "work_of_separation_J_per_m2": 0.48, "shortest_distance_across_A": 2.24, "interface_dipole_eV": 0.87}, "standard_errors": {}, "definitions": {"electron_barrier_eV": "The substrate's conduction edge less the Fermi level.", "hole_barrier_eV": "The Fermi level less the substrate's valence edge.", "work_of_separation_J_per_m2": "The energy to part the interface into two relaxed slabs, with the film still strained.", "shortest_distance_across_A": "The shortest distance between an atom of the substrate and one of the film.", "interface_dipole_eV": "How far joining raises the film's levels against the substrate's, from where a common vacuum level puts them."}, "search": ["the learned potential PET-MAD, with D3's dispersion, relaxed 32 placings, and has a work of separation of 0.80 J/m² for this one", "BPO₄ ends, before relaxing and in one cell of its face, in O, O at 0.5 Å, BP at 1.1 Å, O at 1.7 Å (the cut goes through a plane of O₂, and leaves it partly filled, with O)", "Ru ends, before relaxing and in one cell of its face, in Ru, Ru at 0.8 Å, Ru at 2.3 Å"], "other_endings": [], "bonding": "shortest distance across 2.24 Å (Ru–O, the film's atom first); contacts within 1.17 times their covalent radii and 0.7 Å of both atoms' shortest: Ru–O 3.5 per nm² at 2.24–2.33 Å", "structure": {"cell_A": [[4.308, 0.0, 0.0], [0.0, 13.297, 0.0], [0.0, 0.0, 44.8]], "symbols": "O O B P O O O O B P O O O O B P O O O O B P O O O O B P O O O O B P O O O O B P O O O O B P O O O O B P O O O O B P O O O O B P O O O O B P O O O O B P O O O O B P O O O O B P O O O O B P O O O O B P O O O O B P O O Ru Ru Ru Ru Ru Ru Ru Ru Ru Ru Ru Ru Ru Ru Ru Ru Ru Ru Ru Ru Ru Ru Ru Ru Ru Ru Ru Ru Ru Ru Ru Ru Ru Ru Ru Ru Ru Ru Ru Ru Ru Ru Ru Ru Ru Ru Ru Ru Ru Ru", "substrate_atoms": 108, "positions_from_the_learned_potential_A": [[2.77, 2.58, 6.6], [0.93, 0.88, 7.2], [0.09, 0.28, 8.09], [2.16, 1.77, 7.63], [3.11, 0.65, 8.3], [0.59, 5.86, 8.82], [1.56, 2.47, 8.9], [3.19, 4.14, 9.31], [2.15, 3.3, 9.91], [4.29, 4.97, 9.95], [1.11, 4.14, 10.53], [2.77, 2.51, 10.98], [3.69, 5.83, 11.06], [1.04, 0.82, 11.48], [4.31, 0.0, 12.11], [2.15, 1.67, 12.1], [3.27, 0.82, 12.72], [0.62, 5.83, 13.15], [1.53, 2.51, 13.22], [3.2, 4.14, 13.64], [2.15, 3.32, 14.26], [0.0, 4.99, 14.26], [1.11, 4.14, 14.88], [2.77, 2.51, 15.3], [3.69, 5.83, 15.37], [1.04, 0.82, 15.79], [0.0, 0.0, 16.41], [2.15, 1.66, 16.41], [3.27, 0.82, 17.03], [0.62, 5.83, 17.45], [1.53, 2.51, 17.53], [3.2, 4.14, 17.95], [2.15, 3.32, 18.57], [0.0, 4.99, 18.57], [1.11, 4.14, 19.19], [2.77, 2.51, 19.61], [3.69, 5.83, 19.68], [1.04, 0.82, 20.1], [4.3, 0.01, 20.69], [2.16, 1.66, 20.71], [3.27, 0.81, 21.36], [0.62, 5.84, 21.79], [1.53, 2.49, 21.86], [3.15, 4.17, 22.31], [2.12, 3.31, 22.89], [0.0, 4.97, 22.87], [1.08, 4.12, 23.53], [2.74, 2.5, 23.96], [3.72, 5.85, 24.04], [1.28, 0.54, 24.5], [4.3, 0.18, 24.71], [2.21, 1.67, 25.13], [3.49, 0.87, 25.57], [1.58, 2.39, 26.25], [2.77, 9.22, 6.6], [0.93, 7.53, 7.2], [0.09, 6.93, 8.09], [2.16, 8.42, 7.63], [3.11, 7.3, 8.3], [0.59, 12.5, 8.82], [1.56, 9.12, 8.9], [3.19, 10.79, 9.31], [2.15, 9.95, 9.91], [4.29, 11.62, 9.95], [1.11, 10.79, 10.53], [2.77, 9.15, 10.98], [3.69, 12.48, 11.06], [1.04, 7.46, 11.48], [4.31, 6.65, 12.11], [2.15, 8.31, 12.1], [3.27, 7.47, 12.72], [0.62, 12.48, 13.15], [1.53, 9.15, 13.22], [3.2, 10.79, 13.64], [2.15, 9.97, 14.26], [0.0, 11.63, 14.26], [1.11, 10.79, 14.88], [2.77, 9.15, 15.3], [3.69, 12.48, 15.37], [1.04, 7.47, 15.79], [0.0, 6.65, 16.41], [2.15, 8.31, 16.41], [3.27, 7.47, 17.03], [0.62, 12.48, 17.45], [1.53, 9.15, 17.53], [3.2, 10.79, 17.95], [2.15, 9.97, 18.57], [0.0, 11.63, 18.57], [1.11, 10.79, 19.19], [2.77, 9.15, 19.61], [3.69, 12.48, 19.68], [1.04, 7.47, 20.1], [4.3, 6.65, 20.69], [2.16, 8.31, 20.71], [3.27, 7.46, 21.35], [0.64, 12.48, 21.76], [1.53, 9.14, 21.84], [3.21, 10.77, 22.26], [2.16, 9.94, 22.86], [0.04, 11.59, 22.83], [1.14, 10.77, 23.5], [2.78, 9.11, 23.9], [3.75, 12.44, 24.0], [1.22, 7.28, 24.55], [4.24, 6.89, 24.76], [2.19, 8.41, 25.13], [3.41, 7.56, 25.63], [1.56, 9.26, 26.14], [3.67, 8.19, 38.2], [1.52, 6.86, 37.54], [3.67, 6.86, 36.01], [1.52, 5.53, 35.24], [3.67, 8.19, 33.65], [1.52, 6.86, 32.9], [3.67, 6.86, 31.32], [1.52, 5.52, 30.53], [3.68, 8.19, 29.02], [1.52, 6.84, 28.35], [3.67, 10.85, 38.2], [1.52, 9.52, 37.54], [3.67, 9.52, 36.01], [1.52, 8.19, 35.24], [3.67, 10.85, 33.65], [1.52, 9.52, 32.89], [3.67, 9.52, 31.32], [1.52, 8.2, 30.54], [3.67, 10.85, 29.01], [1.51, 9.51, 28.31], [3.67, 0.21, 38.2], [1.52, 12.18, 37.54], [3.67, 12.18, 36.01], [1.52, 10.85, 35.24], [3.67, 0.21, 33.65], [1.52, 12.18, 32.91], [3.67, 12.18, 31.31], [1.52, 10.84, 30.53], [3.67, 0.22, 29.0], [1.52, 12.18, 28.35], [3.67, 2.87, 38.2], [1.52, 1.54, 37.54], [3.67, 1.54, 36.01], [1.52, 0.21, 35.24], [3.67, 2.87, 33.65], [1.52, 1.54, 32.89], [3.67, 1.54, 31.32], [1.52, 0.22, 30.53], [3.67, 2.88, 29.03], [1.5, 1.55, 28.32], [3.67, 5.53, 38.2], [1.52, 4.2, 37.54], [3.67, 4.2, 36.01], [1.52, 2.87, 35.24], [3.67, 5.53, 33.65], [1.52, 4.2, 32.9], [3.67, 4.2, 31.32], [1.52, 2.86, 30.55], [3.67, 5.53, 29.01], [1.52, 4.22, 28.35]], "relaxed_positions_A": [[2.77, 2.58, 6.6], [0.93, 0.88, 7.2], [0.09, 0.28, 8.09], [2.16, 1.77, 7.63], [3.11, 0.65, 8.3], [0.59, 5.86, 8.82], [1.56, 2.47, 8.9], [3.19, 4.14, 9.31], [2.15, 3.3, 9.91], [4.29, 4.97, 9.95], [1.11, 4.14, 10.53], [2.77, 2.51, 10.98], [3.69, 5.83, 11.06], [1.04, 0.82, 11.48], [4.31, 0.0, 12.11], [2.15, 1.67, 12.1], [3.27, 0.82, 12.72], [0.62, 5.83, 13.15], [1.53, 2.51, 13.22], [3.2, 4.14, 13.64], [2.15, 3.32, 14.26], [0.0, 4.99, 14.26], [1.11, 4.14, 14.88], [2.77, 2.51, 15.3], [3.69, 5.83, 15.37], [1.04, 0.82, 15.79], [0.0, 0.0, 16.41], [2.15, 1.66, 16.41], [3.27, 0.82, 17.03], [0.62, 5.83, 17.45], [1.53, 2.51, 17.53], [3.2, 4.14, 17.95], [2.15, 3.32, 18.57], [0.0, 4.99, 18.57], [1.11, 4.14, 19.19], [2.77, 2.51, 19.61], [3.69, 5.83, 19.68], [1.04, 0.82, 20.1], [4.31, 0.0, 20.72], [2.15, 1.67, 20.73], [3.27, 0.82, 21.35], [0.62, 5.84, 21.78], [1.53, 2.52, 21.84], [3.18, 4.18, 22.32], [2.15, 3.31, 22.92], [0.02, 4.99, 22.9], [1.1, 4.13, 23.53], [2.75, 2.47, 23.91], [3.75, 5.87, 24.05], [1.29, 0.54, 24.49], [4.31, 0.19, 24.75], [2.21, 1.68, 25.14], [3.49, 0.9, 25.57], [1.55, 2.45, 26.19], [2.77, 9.22, 6.6], [0.93, 7.53, 7.2], [0.09, 6.93, 8.09], [2.16, 8.42, 7.63], [3.11, 7.3, 8.3], [0.59, 12.5, 8.82], [1.56, 9.12, 8.9], [3.19, 10.79, 9.31], [2.15, 9.95, 9.91], [4.29, 11.62, 9.95], [1.11, 10.79, 10.53], [2.77, 9.15, 10.98], [3.69, 12.48, 11.06], [1.04, 7.46, 11.48], [4.31, 6.65, 12.11], [2.15, 8.31, 12.1], [3.27, 7.47, 12.72], [0.62, 12.48, 13.15], [1.53, 9.15, 13.22], [3.2, 10.79, 13.64], [2.15, 9.97, 14.26], [0.0, 11.63, 14.26], [1.11, 10.79, 14.88], [2.77, 9.15, 15.3], [3.69, 12.48, 15.37], [1.04, 7.47, 15.79], [0.0, 6.65, 16.41], [2.15, 8.31, 16.41], [3.27, 7.47, 17.03], [0.62, 12.48, 17.45], [1.53, 9.15, 17.53], [3.2, 10.79, 17.95], [2.15, 9.97, 18.57], [0.0, 11.63, 18.57], [1.11, 10.79, 19.19], [2.77, 9.15, 19.61], [3.69, 12.48, 19.68], [1.04, 7.47, 20.1], [4.31, 6.65, 20.72], [2.15, 8.31, 20.72], [3.27, 7.47, 21.35], [0.64, 12.49, 21.76], [1.53, 9.16, 21.82], [3.21, 10.79, 22.25], [2.18, 9.95, 22.88], [0.04, 11.61, 22.86], [1.15, 10.78, 23.49], [2.8, 9.11, 23.86], [3.75, 12.45, 24.02], [1.27, 7.28, 24.53], [4.29, 6.91, 24.8], [2.21, 8.43, 25.13], [3.46, 7.62, 25.61], [1.57, 9.33, 26.08], [3.62, 8.2, 38.24], [1.47, 6.87, 37.57], [3.63, 6.87, 36.05], [1.47, 5.54, 35.28], [3.62, 8.2, 33.69], [1.47, 6.87, 32.93], [3.62, 6.87, 31.36], [1.47, 5.53, 30.57], [3.63, 8.19, 29.06], [1.46, 6.84, 28.37], [3.62, 10.86, 38.24], [1.47, 9.53, 37.57], [3.63, 9.53, 36.05], [1.47, 8.2, 35.28], [3.62, 10.86, 33.69], [1.47, 9.53, 32.91], [3.62, 9.53, 31.34], [1.47, 8.2, 30.58], [3.63, 10.86, 29.04], [1.46, 9.53, 28.31], [3.62, 0.22, 38.24], [1.47, 12.19, 37.57], [3.63, 12.19, 36.05], [1.47, 10.86, 35.28], [3.62, 0.22, 33.69], [1.47, 12.19, 32.94], [3.62, 12.19, 31.35], [1.47, 10.86, 30.57], [3.63, 0.22, 29.04], [1.47, 12.2, 28.33], [3.62, 2.88, 38.24], [1.47, 1.55, 37.57], [3.63, 1.55, 36.05], [1.47, 0.22, 35.28], [3.62, 2.88, 33.69], [1.47, 1.55, 32.92], [3.62, 1.55, 31.35], [1.48, 0.21, 30.56], [3.62, 2.89, 29.07], [1.45, 1.55, 28.33], [3.62, 5.54, 38.24], [1.47, 4.21, 37.57], [3.63, 4.21, 36.05], [1.47, 2.88, 35.28], [3.62, 5.54, 33.69], [1.47, 4.21, 32.93], [3.62, 4.21, 31.36], [1.47, 2.88, 30.59], [3.63, 5.54, 29.03], [1.47, 4.24, 28.35]], "largest_force_eV_per_A": 0.071}, "notes_on_the_results": {"warnings": ["BPO₄'s bare levels, and so the dipole, are those of its partly filled plane, and may be far from a real surface's. So may the line-up, where the crystals hardly bond."]}, "run_times": ["structure search with the learned potential PET-MAD and D3 (158 atoms): 364 s on 16 vCPUs (Intel Xeon).", "r²SCAN+rVV10 potentials and edges of a bulk crystal in our DFT code (6 atoms): 7 s on 16 vCPUs (AMD EPYC).", "HSE06 band edges of a bulk crystal in our DFT code (6 atoms): 7 s on 16 vCPUs (AMD EPYC).", "r²SCAN+rVV10 relaxation of a slab in our DFT code, 3 runs (50 to 158 atoms): 94 to 1,076 s each on 16 vCPUs (Intel Xeon).", "r²SCAN+rVV10 single point of a slab in our DFT code (158 atoms): 191 s on 60 vCPUs (AMD EPYC).", "r²SCAN+rVV10 single point of a slab in our DFT code, 2 runs (50 to 108 atoms): 96 to 154 s each on 16 vCPUs (Intel Xeon)."]}